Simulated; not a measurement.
{"series": "A free film of polar orthorhombic (Pca2₁) HfO2 with (011) faces, at its crystal's own lattice, with 3 × (H2O taken up) on each face of the cell, with 1 × (H⁺ taken off on the polarisation's positive face and H⁺ added on its negative one) in the cell", "what_changes": "the thickness", "about": "These values are gathered from the members' own records, and the series may have further members that aren't given here. A pair of members is compared in the methods that have both. The methods disagree on it if two put it in opposite orders, each by more than any stated margin, and it's otherwise too close to tell if one is within that margin. Signs are counted likewise. A percentage is null where the mean size is within the margin. Agreement between methods doesn't show that they're right.", "quantities": [{"quantity": "the mean surface energy of its two faces, against free H2O at 0 K, in J/m²", "methods_and_checks": ["Single points, in VASP unless another code is named, on r²SCAN+rVV10 structures that the learned potential PET-MAD searched, at 0 K with static nuclei. One-shot HSE06 is HSE06's energy and levels on r²SCAN+rVV10's orbitals, without self-consistency. It hasn't been checked against measurements. A search with twice the effort, from another seed, found a lower form, by over 0.02 J/m², in 3 of 34 films with an ending or moved ions that keep their phase. The largest gain was 0.09 J/m², or 8% of their mean surface energy. The records give the forms so found, but a film with no such start may have missed as much."], "members": [{"member": "4 layers", "note": "The bare film that its change counts from is only metastable, 0.54 J/m² over one that has left the phase, in r²SCAN+rVV10. Some of its molecules are on no cation, and its levels depend on how those are turned, so they aren't compared.", "r²SCAN+rVV10": -0.106, "r²SCAN": -0.169, "PBEsol": -0.256, "LDA": -0.524, "one-shot HSE06": -0.083, "HSE06": -0.091}, {"member": "6 layers", "note": "The bare film that its change counts from is only metastable, 0.52 J/m² over one that has left the phase, in r²SCAN+rVV10. Some of its molecules are on no cation, and its levels depend on how those are turned, so they aren't compared.", "r²SCAN+rVV10": -0.093, "r²SCAN": -0.16, "PBEsol": -0.244, "LDA": -0.508, "one-shot HSE06": -0.075, "HSE06": -0.082}, {"member": "8 layers", "note": "The bare film that its change counts from is only metastable, 0.36 J/m² over one that has left the phase, in r²SCAN+rVV10. Some of its molecules are on no cation, and its levels depend on how those are turned, so they aren't compared.", "r²SCAN+rVV10": -0.093, "r²SCAN": -0.161, "PBEsol": -0.246, "LDA": -0.512, "one-shot HSE06": -0.075}, {"member": "12 layers", "note": "The bare film that its change counts from is only metastable, 0.36 J/m² over one that has left the phase, in r²SCAN+rVV10. Some of its molecules are on no cation, and its levels depend on how those are turned, so they aren't compared.", "r²SCAN+rVV10": -0.091, "r²SCAN": -0.159, "PBEsol": -0.246, "LDA": -0.512, "one-shot HSE06": -0.074}], "agreement": {"margin": 0.02, "all methods": {"on_each_member's_sign": {"agree": 4, "disagree": 0}, "on_each_pair's_order": {"agree": 0, "disagree": 0, "too_close_to_tell": 6}}, "r²SCAN against r²SCAN+rVV10": {"on_each_member's_sign": {"agree": 4, "disagree": 0}, "on_each_pair's_order": {"agree": 0, "disagree": 0, "too_close_to_tell": 6}, "mean_difference": -0.0665, "mean_absolute_difference_as_percent_of_the_mean_size": 69.5, "mean_absolute_difference_in_changes_between_members_as_percent_of_their_mean_size": null}, "PBEsol against r²SCAN+rVV10": {"on_each_member's_sign": {"agree": 4, "disagree": 0}, "on_each_pair's_order": {"agree": 0, "disagree": 0, "too_close_to_tell": 6}, "mean_difference": -0.152, "mean_absolute_difference_as_percent_of_the_mean_size": 159.0, "mean_absolute_difference_in_changes_between_members_as_percent_of_their_mean_size": null}, "LDA against r²SCAN+rVV10": {"on_each_member's_sign": {"agree": 4, "disagree": 0}, "on_each_pair's_order": {"agree": 0, "disagree": 0, "too_close_to_tell": 6}, "mean_difference": -0.418, "mean_absolute_difference_as_percent_of_the_mean_size": 436.8, "mean_absolute_difference_in_changes_between_members_as_percent_of_their_mean_size": null}, "one-shot HSE06 against r²SCAN+rVV10": {"on_each_member's_sign": {"agree": 4, "disagree": 0}, "on_each_pair's_order": {"agree": 0, "disagree": 0, "too_close_to_tell": 6}, "mean_difference": 0.019, "mean_absolute_difference_as_percent_of_the_mean_size": 19.8, "mean_absolute_difference_in_changes_between_members_as_percent_of_their_mean_size": null}, "HSE06 against r²SCAN+rVV10": {"on_each_member's_sign": {"agree": 2, "disagree": 0}, "on_each_pair's_order": {"agree": 0, "disagree": 0, "too_close_to_tell": 1}, "mean_difference": 0.013, "mean_absolute_difference_as_percent_of_the_mean_size": 13.1, "mean_absolute_difference_in_changes_between_members_as_percent_of_their_mean_size": null}}}, {"quantity": "the film's energy over the compound's usual crystal, against free H2O at 0 K, in meV per cation", "methods_and_checks": ["Single points, in VASP unless another code is named, on r²SCAN+rVV10 structures that the learned potential PET-MAD searched, at 0 K with static nuclei. One-shot HSE06 is HSE06's energy and levels on r²SCAN+rVV10's orbitals, without self-consistency. It hasn't been checked against measurements. A search with twice the effort, from another seed, found a lower form, by over 0.02 J/m², in 3 of 34 films with an ending or moved ions that keep their phase. The largest gain was 0.09 J/m², or 8% of their mean surface energy. The records give the forms so found, but a film with no such start may have missed as much."], "members": [{"member": "4 layers", "note": "The bare film that its change counts from is only metastable, 0.54 J/m² over one that has left the phase, in r²SCAN+rVV10. Some of its molecules are on no cation, and its levels depend on how those are turned, so they aren't compared.", "r²SCAN+rVV10": -16.6, "r²SCAN": -36.0, "PBEsol": -88.3, "LDA": -255.4, "one-shot HSE06": 23.5, "HSE06": 19.7}, {"member": "6 layers", "note": "The bare film that its change counts from is only metastable, 0.52 J/m² over one that has left the phase, in r²SCAN+rVV10. Some of its molecules are on no cation, and its levels depend on how those are turned, so they aren't compared.", "r²SCAN+rVV10": 9.0, "r²SCAN": 0.0, "PBEsol": -34.2, "LDA": -147.8, "one-shot HSE06": 43.0, "HSE06": 40.6}, {"member": "8 layers", "note": "The bare film that its change counts from is only metastable, 0.36 J/m² over one that has left the phase, in r²SCAN+rVV10. Some of its molecules are on no cation, and its levels depend on how those are turned, so they aren't compared.", "r²SCAN+rVV10": 17.7, "r²SCAN": 15.0, "PBEsol": -11.4, "LDA": -99.7, "one-shot HSE06": 50.2}, {"member": "12 layers", "note": "The bare film that its change counts from is only metastable, 0.36 J/m² over one that has left the phase, in r²SCAN+rVV10. Some of its molecules are on no cation, and its levels depend on how those are turned, so they aren't compared.", "r²SCAN+rVV10": 27.2, "r²SCAN": 31.0, "PBEsol": 12.5, "LDA": -50.2, "one-shot HSE06": 57.6}], "agreement": {"margin": 3.0, "all methods": {"on_each_member's_sign": {"agree": 0, "disagree": 4}, "on_each_pair's_order": {"agree": 6, "disagree": 0}}, "r²SCAN against r²SCAN+rVV10": {"on_each_member's_sign": {"agree": 3, "disagree": 0, "too_close_to_tell": 1}, "on_each_pair's_order": {"agree": 6, "disagree": 0}, "mean_difference": -6.82, "mean_absolute_difference_as_percent_of_the_mean_size": 49.5, "mean_absolute_difference_in_changes_between_members_as_percent_of_their_mean_size": 54.2}, "PBEsol against r²SCAN+rVV10": {"on_each_member's_sign": {"agree": 2, "disagree": 2}, "on_each_pair's_order": {"agree": 6, "disagree": 0}, "mean_difference": -39.7, "mean_absolute_difference_as_percent_of_the_mean_size": 225.1, "mean_absolute_difference_in_changes_between_members_as_percent_of_their_mean_size": 132.1}, "LDA against r²SCAN+rVV10": {"on_each_member's_sign": {"agree": 1, "disagree": 3}, "on_each_pair's_order": {"agree": 6, "disagree": 0}, "mean_difference": -148.0, "mean_absolute_difference_as_percent_of_the_mean_size": 837.4, "mean_absolute_difference_in_changes_between_members_as_percent_of_their_mean_size": 373.7}, "one-shot HSE06 against r²SCAN+rVV10": {"on_each_member's_sign": {"agree": 3, "disagree": 1}, "on_each_pair's_order": {"agree": 6, "disagree": 0}, "mean_difference": 34.2, "mean_absolute_difference_as_percent_of_the_mean_size": 194.3, "mean_absolute_difference_in_changes_between_members_as_percent_of_their_mean_size": 21.8}, "HSE06 against r²SCAN+rVV10": {"on_each_member's_sign": {"agree": 1, "disagree": 1}, "on_each_pair's_order": {"agree": 1, "disagree": 0}, "mean_difference": 34.0, "mean_absolute_difference_as_percent_of_the_mean_size": 265.2, "mean_absolute_difference_in_changes_between_members_as_percent_of_their_mean_size": 18.4}}}, {"quantity": "the energy of the change from the bare film, against free H2O at 0 K, in eV for the whole cell", "methods_and_checks": ["Single points, in VASP unless another code is named, on r²SCAN+rVV10 structures that the learned potential PET-MAD searched, at 0 K with static nuclei. One-shot HSE06 is HSE06's energy and levels on r²SCAN+rVV10's orbitals, without self-consistency. It hasn't been checked against measurements. A search with twice the effort, from another seed, found a lower form, by over 0.02 J/m², in 3 of 34 films with an ending or moved ions that keep their phase. The largest gain was 0.09 J/m², or 8% of their mean surface energy. The records give the forms so found, but a film with no such start may have missed as much."], "members": [{"member": "4 layers", "note": "The bare film that its change counts from is only metastable, 0.54 J/m² over one that has left the phase, in r²SCAN+rVV10. Some of its molecules are on no cation, and its levels depend on how those are turned, so they aren't compared.", "r²SCAN+rVV10": -10.344, "r²SCAN": -9.45, "PBEsol": -9.285, "LDA": -11.693, "one-shot HSE06": -8.354, "HSE06": -8.36}, {"member": "6 layers", "note": "The bare film that its change counts from is only metastable, 0.52 J/m² over one that has left the phase, in r²SCAN+rVV10. Some of its molecules are on no cation, and its levels depend on how those are turned, so they aren't compared.", "r²SCAN+rVV10": -10.758, "r²SCAN": -9.834, "PBEsol": -9.658, "LDA": -12.049, "one-shot HSE06": -8.702, "HSE06": -8.704}, {"member": "8 layers", "note": "The bare film that its change counts from is only metastable, 0.36 J/m² over one that has left the phase, in r²SCAN+rVV10. Some of its molecules are on no cation, and its levels depend on how those are turned, so they aren't compared.", "r²SCAN+rVV10": -10.428, "r²SCAN": -9.5, "PBEsol": -9.269, "LDA": -11.551, "one-shot HSE06": -8.37}, {"member": "12 layers", "note": "The bare film that its change counts from is only metastable, 0.36 J/m² over one that has left the phase, in r²SCAN+rVV10. Some of its molecules are on no cation, and its levels depend on how those are turned, so they aren't compared.", "r²SCAN+rVV10": -11.168, "r²SCAN": -10.212, "PBEsol": -10.027, "LDA": -12.325, "one-shot HSE06": -9.029}], "agreement": {"margin": 0.03, "all methods": {"on_each_member's_sign": {"agree": 4, "disagree": 0}, "on_each_pair's_order": {"agree": 5, "disagree": 1}}, "r²SCAN against r²SCAN+rVV10": {"on_each_member's_sign": {"agree": 4, "disagree": 0}, "on_each_pair's_order": {"agree": 6, "disagree": 0}, "mean_difference": 0.925, "mean_absolute_difference_as_percent_of_the_mean_size": 8.7, "mean_absolute_difference_in_changes_between_members_as_percent_of_their_mean_size": 6.8}, "PBEsol against r²SCAN+rVV10": {"on_each_member's_sign": {"agree": 4, "disagree": 0}, "on_each_pair's_order": {"agree": 5, "disagree": 0, "too_close_to_tell": 1}, "mean_difference": 1.11, "mean_absolute_difference_as_percent_of_the_mean_size": 10.4, "mean_absolute_difference_in_changes_between_members_as_percent_of_their_mean_size": 12.2}, "LDA against r²SCAN+rVV10": {"on_each_member's_sign": {"agree": 4, "disagree": 0}, "on_each_pair's_order": {"agree": 5, "disagree": 1}, "mean_difference": -1.23, "mean_absolute_difference_as_percent_of_the_mean_size": 11.5, "mean_absolute_difference_in_changes_between_members_as_percent_of_their_mean_size": 29.0}, "one-shot HSE06 against r²SCAN+rVV10": {"on_each_member's_sign": {"agree": 4, "disagree": 0}, "on_each_pair's_order": {"agree": 5, "disagree": 0, "too_close_to_tell": 1}, "mean_difference": 2.06, "mean_absolute_difference_as_percent_of_the_mean_size": 19.3, "mean_absolute_difference_in_changes_between_members_as_percent_of_their_mean_size": 16.0}, "HSE06 against r²SCAN+rVV10": {"on_each_member's_sign": {"agree": 2, "disagree": 0}, "on_each_pair's_order": {"agree": 1, "disagree": 0}, "mean_difference": 2.02, "mean_absolute_difference_as_percent_of_the_mean_size": 19.1, "mean_absolute_difference_in_changes_between_members_as_percent_of_their_mean_size": 16.9}}}, {"quantity": "the mean surface stress, in N/m", "methods_and_checks": ["Single points, in VASP unless another code is named, on r²SCAN+rVV10 structures that the learned potential PET-MAD searched, at 0 K with static nuclei. One-shot HSE06 is HSE06's energy and levels on r²SCAN+rVV10's orbitals, without self-consistency. It hasn't been checked against measurements. A search with twice the effort, from another seed, found a lower form, by over 0.02 J/m², in 3 of 34 films with an ending or moved ions that keep their phase. The largest gain was 0.09 J/m², or 8% of their mean surface energy. The records give the forms so found, but a film with no such start may have missed as much."], "members": [{"member": "4 layers", "note": "The bare film that its change counts from is only metastable, 0.54 J/m² over one that has left the phase, in r²SCAN+rVV10. Some of its molecules are on no cation, and its levels depend on how those are turned, so they aren't compared.", "r²SCAN+rVV10": 0.03}, {"member": "6 layers", "note": "The bare film that its change counts from is only metastable, 0.52 J/m² over one that has left the phase, in r²SCAN+rVV10. Some of its molecules are on no cation, and its levels depend on how those are turned, so they aren't compared.", "r²SCAN+rVV10": 0.21}, {"member": "8 layers", "note": "The bare film that its change counts from is only metastable, 0.36 J/m² over one that has left the phase, in r²SCAN+rVV10. Some of its molecules are on no cation, and its levels depend on how those are turned, so they aren't compared.", "r²SCAN+rVV10": 0.21}, {"member": "12 layers", "note": "The bare film that its change counts from is only metastable, 0.36 J/m² over one that has left the phase, in r²SCAN+rVV10. Some of its molecules are on no cation, and its levels depend on how those are turned, so they aren't compared.", "r²SCAN+rVV10": 0.29}]}, {"quantity": "the polar shift in the film's middle, as a percentage of the crystal's", "methods_and_checks": ["Single points, in VASP unless another code is named, on r²SCAN+rVV10 structures that the learned potential PET-MAD searched, at 0 K with static nuclei. One-shot HSE06 is HSE06's energy and levels on r²SCAN+rVV10's orbitals, without self-consistency. It hasn't been checked against measurements. A search with twice the effort, from another seed, found a lower form, by over 0.02 J/m², in 3 of 34 films with an ending or moved ions that keep their phase. The largest gain was 0.09 J/m², or 8% of their mean surface energy. The records give the forms so found, but a film with no such start may have missed as much. With hydrogen on the faces, the levels depend on which of several nearly tied arrangements is lowest. In 33 of our first 94 watered films with several forms, those within 0.1 eV of each other differed by over 0.5 eV in the vacuum's step, and by up to 1.9 eV, or 30% of an ionisation energy."], "members": [{"member": "4 layers", "note": "The bare film that its change counts from is only metastable, 0.54 J/m² over one that has left the phase, in r²SCAN+rVV10. Some of its molecules are on no cation, and its levels depend on how those are turned, so they aren't compared.", "r²SCAN+rVV10": 110.0}, {"member": "6 layers", "note": "The bare film that its change counts from is only metastable, 0.52 J/m² over one that has left the phase, in r²SCAN+rVV10. Some of its molecules are on no cation, and its levels depend on how those are turned, so they aren't compared.", "r²SCAN+rVV10": 105.0}, {"member": "8 layers", "note": "The bare film that its change counts from is only metastable, 0.36 J/m² over one that has left the phase, in r²SCAN+rVV10. Some of its molecules are on no cation, and its levels depend on how those are turned, so they aren't compared.", "r²SCAN+rVV10": 104.0}, {"member": "12 layers", "note": "The bare film that its change counts from is only metastable, 0.36 J/m² over one that has left the phase, in r²SCAN+rVV10. Some of its molecules are on no cation, and its levels depend on how those are turned, so they aren't compared.", "r²SCAN+rVV10": 104.0}]}]}